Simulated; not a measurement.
{"series": "Clusters of 2 atoms on monolayer WSe₂", "what_changes": "the metal", "about": "These values are gathered from the members' own records, and the series may have further members that aren't given here. A pair of members is compared in the methods that have both. The methods disagree on it if two put it in opposite orders, each by more than any stated margin, and it's otherwise too close to tell if one is within that margin. Signs are counted likewise. A percentage is null where the mean size is within the margin. Agreement between methods doesn't show that they're right.", "quantities": [{"quantity": "heaped less flat, for the whole cluster (positive if flat is lower), in eV", "methods_and_checks": ["Slab DFT in our DFT code, on the lowest flat and heaped clusters that a search with learned potentials and DFT found. Each semilocal method relaxed those, and any hybrid's or VASP's values are single points. A positive binding is a gain. One that breaks or much stretches a bond of the slab counts as reacted, and is used only where no other was found, or where most clusters react. A cluster is heaped if an atom sits on top of others, or stands over 1.2 Å above one and clearly further from the slab, so an upright one counts. Any other is called flat, and can be tilted, puckered or even three-dimensional. Either may be a saddle. This method missed our own marks against measurements. In r²SCAN+rVV10, dimers' binding on metals had a median error of 47% (0.09 eV; always guessing the measured median gives 34%), too strong in 6 of 14, with the right sign in 10 of 11 changes over 0.1 eV. Lone atoms' binding, nearly all on metals, had a median error of 26% (0.53 eV; always guessing the measured median gives 15%), too strong in 21 of 26, with the right sign in 48 of 62 changes over 0.1 eV. Whether the flat cluster of six is the lower gave the observed wetting in 50 of 59 pairs, and wrongly said 'wets' in 9 and 'does not wet' in 0, while guessing that metals alone are wetted gets 50. No nitride, silica or passivated face was among these. The search can miss a form's lowest cluster, and the slab, its mesh or a sheet's cell can be too small. A search of twice the effort from another seed, on 25 random pairs whose surface mostly stays intact, ended over 0.1 eV lower for 8 of 129 structures and as much higher for 1 (by at most 1.2 eV, or 11% of that one's binding against free atoms). It found 6 forms that the first hadn't, and missed 3. With a denser mesh (and a metal one layer thicker) or a wider sheet, the binding per atom of 12 clusters of four against free atoms moved by at most 0.09 eV (2%). Heaped less flat moved by at most 0.11 eV (10% of its mean size), but for one case whose new search missed the lowest heap, by 2.0 eV."], "members": [{"member": "Ag", "r²SCAN+rVV10": 0.04, "PBEsol": 0.0, "rev-vdW-DF2": -0.04, "HSE06+D3(BJ)": 0.09}, {"member": "Au", "r²SCAN+rVV10": -0.35, "PBEsol": -0.31, "rev-vdW-DF2": -0.36, "HSE06+D3(BJ)": -0.22}, {"member": "Bi", "note": "Its own record lists doubts.", "r²SCAN+rVV10": 0.11, "PBEsol": 0.05, "rev-vdW-DF2": 0.11, "HSE06+D3(BJ)": 0.27}, {"member": "Co", "note": "Its flat form's atoms differ in height by 1.6 Å, so that form isn't a level layer. A reacted structure lies 1.4 eV lower in r²SCAN+rVV10. Its own record lists doubts.", "r²SCAN+rVV10": 0.43, "PBEsol": 1.07, "rev-vdW-DF2": 0.69, "HSE06+D3(BJ)": -0.42}, {"member": "Cu", "r²SCAN+rVV10": -0.14, "PBEsol": -0.11, "rev-vdW-DF2": -0.19, "HSE06+D3(BJ)": -0.09}, {"member": "Fe", "note": "Its flat form's atoms differ in height by 1.3 Å, so that form isn't a level layer. A reacted structure lies 2.4 eV lower in r²SCAN+rVV10. Its own record lists doubts.", "r²SCAN+rVV10": -0.06, "PBEsol": 0.06, "rev-vdW-DF2": -0.04, "HSE06+D3(BJ)": -0.11}, {"member": "Ir", "note": "Its flat form's atoms differ in height by 1.0 Å, so that form isn't a level layer. A reacted structure lies 2.5 eV lower in r²SCAN+rVV10. Its own record lists doubts.", "r²SCAN+rVV10": -0.26, "PBEsol": -0.09, "rev-vdW-DF2": -0.17, "HSE06+D3(BJ)": -0.06}, {"member": "Mg", "note": "Its own record lists doubts.", "r²SCAN+rVV10": 0.29, "PBEsol": 0.33, "rev-vdW-DF2": 0.29, "HSE06+D3(BJ)": 0.38}, {"member": "Mn", "note": "Its own record lists doubts.", "r²SCAN+rVV10": 0.52, "PBEsol": 0.66, "rev-vdW-DF2": 0.41, "HSE06+D3(BJ)": 0.53}, {"member": "Mo", "note": "A reacted structure lies 2.9 eV lower in r²SCAN+rVV10. Its own record lists doubts.", "r²SCAN+rVV10": 0.11, "PBEsol": 0.2, "rev-vdW-DF2": 0.18, "HSE06+D3(BJ)": 0.19}, {"member": "Nb", "note": "Its own record lists doubts.", "r²SCAN+rVV10": 0.43, "PBEsol": 0.53, "rev-vdW-DF2": 0.44, "HSE06+D3(BJ)": 0.51}, {"member": "Ni", "note": "Its flat form's atoms differ in height by 1.5 Å, so that form isn't a level layer. Its own record lists doubts.", "r²SCAN+rVV10": 0.81, "PBEsol": 1.42, "rev-vdW-DF2": 1.01, "HSE06+D3(BJ)": 0.2}, {"member": "Pd", "note": "Its own record lists doubts.", "PBEsol": 2.27, "rev-vdW-DF2": 1.76, "HSE06+D3(BJ)": 1.95}, {"member": "Pt", "note": "Its flat form's atoms differ in height by 0.9 Å, so that form isn't a level layer. Its own record lists doubts.", "r²SCAN+rVV10": 0.17, "PBEsol": 0.33, "rev-vdW-DF2": 0.2, "HSE06+D3(BJ)": 0.61}, {"member": "Re", "note": "A reacted structure lies 3.3 eV lower in r²SCAN+rVV10. Its own record lists doubts.", "r²SCAN+rVV10": -0.66, "rev-vdW-DF2": -0.55, "HSE06+D3(BJ)": -0.75}, {"member": "Ru", "note": "Its flat form's atoms differ in height by 1.0 Å, so that form isn't a level layer. A reacted structure lies 2.4 eV lower in r²SCAN+rVV10. Its own record lists doubts.", "r²SCAN+rVV10": 0.37, "HSE06+D3(BJ)": 0.43}, {"member": "Sb", "note": "Its own record lists doubts.", "r²SCAN+rVV10": 0.06, "PBEsol": 0.03, "rev-vdW-DF2": 0.07, "HSE06+D3(BJ)": 0.16}, {"member": "Ta", "note": "Its flat form's atoms differ in height by 0.8 Å, so that form isn't a level layer. A reacted structure lies 4.8 eV lower in r²SCAN+rVV10. Its own record lists doubts.", "r²SCAN+rVV10": 1.01, "PBEsol": 1.03, "rev-vdW-DF2": 0.84, "HSE06+D3(BJ)": 1.23}, {"member": "Ti", "note": "Its own record lists doubts.", "r²SCAN+rVV10": 0.76, "PBEsol": 1.21, "rev-vdW-DF2": 0.77, "HSE06+D3(BJ)": 0.85}, {"member": "W", "note": "A reacted structure lies 4.5 eV lower in r²SCAN+rVV10. Its own record lists doubts.", "r²SCAN+rVV10": 0.04, "PBEsol": 0.08, "rev-vdW-DF2": 0.11, "HSE06+D3(BJ)": 0.08}, {"member": "Zn", "note": "Its own record lists doubts.", "r²SCAN+rVV10": 0.26, "PBEsol": 0.22, "rev-vdW-DF2": 0.17, "HSE06+D3(BJ)": 0.18}]}, {"quantity": "binding per atom, against lone adatoms, in eV"}, {"quantity": "energy per atom over the bulk metal, in eV", "methods_and_checks": ["Slab DFT in our DFT code, on the lowest flat and heaped clusters that a search with learned potentials and DFT found. Each semilocal method relaxed those, and any hybrid's or VASP's values are single points. A positive binding is a gain. One that breaks or much stretches a bond of the slab counts as reacted, and is used only where no other was found, or where most clusters react. A cluster is heaped if an atom sits on top of others, or stands over 1.2 Å above one and clearly further from the slab, so an upright one counts. Any other is called flat, and can be tilted, puckered or even three-dimensional. Either may be a saddle. This method missed our own marks against measurements. In r²SCAN+rVV10, dimers' binding on metals had a median error of 47% (0.09 eV; always guessing the measured median gives 34%), too strong in 6 of 14, with the right sign in 10 of 11 changes over 0.1 eV. Lone atoms' binding, nearly all on metals, had a median error of 26% (0.53 eV; always guessing the measured median gives 15%), too strong in 21 of 26, with the right sign in 48 of 62 changes over 0.1 eV. Whether the flat cluster of six is the lower gave the observed wetting in 50 of 59 pairs, and wrongly said 'wets' in 9 and 'does not wet' in 0, while guessing that metals alone are wetted gets 50. No nitride, silica or passivated face was among these. The search can miss a form's lowest cluster, and the slab, its mesh or a sheet's cell can be too small. A search of twice the effort from another seed, on 25 random pairs whose surface mostly stays intact, ended over 0.1 eV lower for 8 of 129 structures and as much higher for 1 (by at most 1.2 eV, or 11% of that one's binding against free atoms). It found 6 forms that the first hadn't, and missed 3. With a denser mesh (and a metal one layer thicker) or a wider sheet, the binding per atom of 12 clusters of four against free atoms moved by at most 0.09 eV (2%). Heaped less flat moved by at most 0.11 eV (10% of its mean size), but for one case whose new search missed the lowest heap, by 2.0 eV."], "members": [{"member": "Ag", "r²SCAN+rVV10": 1.87, "PBEsol": 1.79, "rev-vdW-DF2": 1.57}, {"member": "Al", "note": "Its own record lists doubts.", "r²SCAN+rVV10": 2.33, "PBEsol": 2.28, "rev-vdW-DF2": 1.98}, {"member": "Au", "r²SCAN+rVV10": 1.88, "PBEsol": 1.78}, {"member": "Co", "note": "Its flat form's atoms differ in height by 1.6 Å, so that form isn't a level layer. A reacted structure lies 1.4 eV lower in r²SCAN+rVV10. Its own record lists doubts.", "r²SCAN+rVV10": 2.71, "PBEsol": 2.62, "rev-vdW-DF2": 2.58}, {"member": "Cu", "r²SCAN+rVV10": 2.29, "PBEsol": 2.17, "rev-vdW-DF2": 1.95}, {"member": "Fe", "note": "Its flat form's atoms differ in height by 1.3 Å, so that form isn't a level layer. A reacted structure lies 2.4 eV lower in r²SCAN+rVV10. Its own record lists doubts.", "r²SCAN+rVV10": 3.21, "PBEsol": 3.27, "rev-vdW-DF2": 3.06}, {"member": "Ir", "note": "Its flat form's atoms differ in height by 1.0 Å, so that form isn't a level layer. A reacted structure lies 2.5 eV lower in r²SCAN+rVV10. Its own record lists doubts.", "r²SCAN+rVV10": 4.38, "PBEsol": 4.48, "rev-vdW-DF2": 4.29}, {"member": "Mg", "note": "Its own record lists doubts.", "PBEsol": 1.23, "rev-vdW-DF2": 1.0}, {"member": "Mo", "note": "A reacted structure lies 2.9 eV lower in r²SCAN+rVV10. Its own record lists doubts.", "r²SCAN+rVV10": 4.15, "PBEsol": 4.25, "rev-vdW-DF2": 4.0}, {"member": "Nb", "note": "Its own record lists doubts.", "r²SCAN+rVV10": 4.08, "PBEsol": 4.13, "rev-vdW-DF2": 3.98}, {"member": "Ni", "note": "Its flat form's atoms differ in height by 1.5 Å, so that form isn't a level layer. Its own record lists doubts.", "r²SCAN+rVV10": 2.22, "PBEsol": 2.1}, {"member": "Pd", "note": "Its own record lists doubts.", "r²SCAN+rVV10": 2.12, "PBEsol": 2.0}, {"member": "Pt", "note": "Its flat form's atoms differ in height by 0.9 Å, so that form isn't a level layer. Its own record lists doubts.", "r²SCAN+rVV10": 3.21, "PBEsol": 3.11, "rev-vdW-DF2": 3.0}, {"member": "Re", "note": "A reacted structure lies 3.3 eV lower in r²SCAN+rVV10. Its own record lists doubts.", "r²SCAN+rVV10": 5.33, "PBEsol": 5.34, "rev-vdW-DF2": 5.09}, {"member": "Ru", "note": "Its flat form's atoms differ in height by 1.0 Å, so that form isn't a level layer. A reacted structure lies 2.4 eV lower in r²SCAN+rVV10. Its own record lists doubts.", "r²SCAN+rVV10": 4.16, "PBEsol": 4.41, "rev-vdW-DF2": 4.25}, {"member": "Ta", "note": "Its flat form's atoms differ in height by 0.8 Å, so that form isn't a level layer. A reacted structure lies 4.8 eV lower in r²SCAN+rVV10. Its own record lists doubts.", "r²SCAN+rVV10": 5.07, "PBEsol": 5.02, "rev-vdW-DF2": 4.84}, {"member": "Ti", "note": "Its own record lists doubts.", "r²SCAN+rVV10": 2.89, "PBEsol": 2.99, "rev-vdW-DF2": 2.96}, {"member": "W", "note": "A reacted structure lies 4.5 eV lower in r²SCAN+rVV10. Its own record lists doubts.", "r²SCAN+rVV10": 5.66, "PBEsol": 5.61, "rev-vdW-DF2": 5.32}, {"member": "Zn", "note": "Its own record lists doubts.", "r²SCAN+rVV10": 1.4, "PBEsol": 1.32, "rev-vdW-DF2": 0.91}]}]}